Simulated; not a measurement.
{"material": "P6₃/mmc WSe₂(0001) on P-3m1 TiS₂(0001)", "family": "junctions of semiconductors and insulators", "design": {"substrate": "TiS2", "film": "WSe2", "fit": 1}, "method": "One abrupt interface between two stoichiometric slabs in vacuum, at 0 K, with the film strained to the substrate. Indices are on the axes of each space group's standard setting. Each crystal was relaxed beforehand in r²SCAN+rVV10 in VASP. The learned potential PET-MAD ranked its faces and endings, and with D3 chose the arrangement, and but for magnetic metals and some other magnets set the film's thinning and inner displacements and each slab's far face, which DFT holds as they are. r²SCAN+rVV10 in our DFT code (PAW, 480 eV, dipole correction) relaxed up to 6 Å on each side of the interface, and the same atoms of each slab alone, for up to three pairs of endings. The values are those of the pair with the highest work of separation less the cost of its two cuts, which is the potential's less what the bare slabs gain in DFT. Band edges are those of the unstrained bulk crystals in HSE06, plus any spin–orbit shift from r²SCAN in VASP, lined up by the atoms' potentials in each slab's middle, and followed to the interface along any field there.", "check_against_measurements": {"summary": "The valence offsets were compared with published measurements on 103 pairs, whatever face was measured, and the conduction offsets on 40, many of them derived from measured gaps. They were 0.91 and 0.93 eV off (root mean square). Half of the valence offsets were within 0.38 eV, but 19 missed by over 1 eV, and the worst by 3.9 eV. Sorted afterwards, those with a face that is said to be made neutral by a partly filled plane, or with a warning of a field, did no better than predicting no change, and those with a gap of over 6 eV were about 1.2 eV off. The work and the dipole are unchecked. About a fifth of the library was added after this comparison: most of its magnets, ordered alloys and semimetals, every crystal of over 24 atoms, and those with Pr, Nd or a noble gas.", "properties": {"valence offset": {"bar": "missed, with a mean error in a change of 0.92 eV, against a bar of 0.35 and 1.76 for predicting no change", "least_change_taken_as_resolved": "0.95 eV"}, "conduction offset": {"bar": "missed, with a mean error in a change of 0.70 eV, against a bar of 0.35 and 1.42 for predicting no change", "least_change_taken_as_resolved": "0.95 eV"}}}, "warnings": ["Nothing tests how far the two crystals would react in time, or whether this interface could be grown. Other faces, endings or oxygen contents can give very different values."], "caution": "Some of these results are doubtful; see the notes after them.", "substrate": {"formula": "TiS2", "space_group": "P-3m1", "lattice_lengths_A": [3.412, 3.412, 5.724], "face": "(0001)", "cells_in_the_ending": 1, "outer_planes_before_relaxing": "S, Ti at 1.4 Å, S at 2.8 Å", "on_the_relaxed_bare_face": "each element's outermost atom lies at a depth of 0.0 Å for S and 1.4 Å for Ti", "hse06_gap_eV": 0.61, "r2scan_rvv10_gap_without_spin_orbit_coupling_eV": 0.12, "spin_orbit_coupling_included": false, "bare_ionisation_energy_eV": 6.28, "bare_electron_affinity_eV": 5.67}, "film": {"formula": "WSe2", "space_group": "P6_3/mmc", "lattice_lengths_A": [3.299, 3.299, 13.083], "face": "(0001)", "cells_in_the_ending": 1, "outer_planes_before_relaxing": "Se, W at 1.7 Å", "on_the_relaxed_bare_face": "each element's outermost atom lies at a depth of 0.0 Å for Se and 1.6 Å for W", "note": "The lattice lengths are the unstrained crystal's, and the bare levels the strained film's.", "hse06_gap_eV": 1.42, "r2scan_rvv10_gap_without_spin_orbit_coupling_eV": 1.12, "spin_orbit_coupling_included": true, "bare_ionisation_energy_eV": 5.29, "bare_electron_affinity_eV": 3.87}, "fit": "1 cell of WSe₂(0001) on 1 of TiS₂(0001), with [2-1-10] along [11-20], in 10.1 Å² and 24 atoms; the film is strained by +3.4% and +3.4% in the plane and −1.5% along its normal", "values": {"valence_offset_eV": -0.05, "conduction_offset_eV": 0.75, "work_of_separation_J_per_m2": 0.38, "shortest_distance_across_A": 3.51, "interface_dipole_eV": -1.05, "alignment": "between types I and II, as the two valence edges are nearly level"}, "standard_errors": {}, "definitions": {"valence_offset_eV": "The film's valence edge less the substrate's.", "conduction_offset_eV": "The film's conduction edge less the substrate's.", "work_of_separation_J_per_m2": "The energy to part the interface into two relaxed slabs, with the film still strained.", "shortest_distance_across_A": "The shortest distance between an atom of the substrate and one of the film.", "interface_dipole_eV": "How far joining raises the film's levels against the substrate's, from where a common vacuum level puts them."}, "search": ["the learned potential PET-MAD, with D3's dispersion, relaxed 32 placings, and has a work of separation of 0.51 J/m² for this one", "TiS₂ ends, before relaxing and in one cell of its face, in S, Ti at 1.4 Å, S at 2.8 Å", "WSe₂ ends, before relaxing and in one cell of its face, in Se, W at 1.7 Å"], "other_endings": [], "bonding": "shortest distance across 3.51 Å (Se–S, the film's atom first); contacts within 1.17 times their covalent radii and 0.7 Å of both atoms' shortest: none", "structure": {"cell_A": [[3.412, 0.0, 0.0], [-1.706, 2.955, 0.0], [0.0, 0.0, 60.48]], "symbols": "S Ti S S Ti S S Ti S S Ti S Se W Se Se W Se Se W Se Se W Se", "substrate_atoms": 12, "positions_from_the_learned_potential_A": [[1.7, 0.98, 7.44], [1.7, 2.94, 8.85], [-0.0, 1.97, 10.26], [1.71, 0.98, 13.17], [0.0, 0.0, 14.57], [-0.0, 1.97, 15.98], [1.71, 0.98, 18.89], [0.0, 0.0, 20.3], [-0.0, 1.97, 21.7], [1.7, 0.99, 24.6], [3.4, 0.01, 26.0], [-0.0, 1.98, 27.41], [0.01, 1.97, 53.04], [-1.69, 2.95, 51.41], [0.01, 1.97, 49.79], [-1.7, 2.95, 46.45], [0.0, 1.97, 44.82], [-1.7, 2.95, 43.19], [0.0, 1.97, 40.0], [0.0, 0.0, 38.37], [0.0, 1.97, 36.74], [1.72, 0.98, 33.57], [-1.69, 2.95, 31.95], [1.72, 0.99, 30.32]], "relaxed_positions_A": [[1.7, 0.98, 7.44], [1.7, 2.94, 8.85], [-0.0, 1.97, 10.26], [1.71, 0.98, 13.17], [0.0, 0.0, 14.57], [0.0, 1.97, 15.98], [1.71, 0.98, 18.89], [0.0, 0.0, 20.3], [0.0, 1.97, 21.7], [1.7, 0.99, 24.6], [3.4, 0.01, 26.0], [-0.0, 1.98, 27.41], [0.01, 1.97, 53.04], [-1.69, 2.95, 51.41], [0.01, 1.97, 49.79], [-1.7, 2.95, 46.45], [0.0, 1.97, 44.82], [-1.7, 2.95, 43.19], [0.0, 1.97, 40.0], [0.0, 0.0, 38.37], [0.0, 1.97, 36.74], [1.72, 0.98, 33.57], [-1.69, 2.95, 31.95], [1.72, 0.99, 30.32]], "largest_force_eV_per_A": 0.072}, "notes_on_the_results": {"warnings": ["The joined cell has next to no gap in r²SCAN, so the offsets depend on how the states there are filled.", "The joined cell has rearranged, moving an atom of W in WSe₂ by 2.0 Å, and another search could end elsewhere.", "Alone, the slab of WSe₂ has rearranged, moving an atom of Se by 2.0 Å, much as in the joined cell. Its bare levels are that slab's, and the work is measured against it."]}, "run_times": ["structure search with the learned potential PET-MAD and D3 (24 atoms): 76 s on 16 vCPUs (AMD EPYC).", "r²SCAN+rVV10 potentials and edges of a bulk crystal in our DFT code, 2 runs (3 to 6 atoms): 6 to 9 s each on 16 vCPUs (AMD EPYC, Intel Xeon).", "HSE06 band edges of a bulk crystal in our DFT code, 2 runs (3 to 6 atoms): 12 to 15 s each on 16 vCPUs (AMD EPYC, Intel Xeon).", "r²SCAN+rVV10 relaxation of a slab in our DFT code, 3 runs (12 to 24 atoms): 26 to 37 s each on 16 vCPUs (Intel Xeon).", "r²SCAN+rVV10 single point of a slab in our DFT code, 3 runs (12 to 24 atoms): 11 to 74 s each on 16 vCPUs (Intel Xeon)."]}